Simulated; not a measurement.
{"formula": "Sn5(PO4)6", "space_group": "R-3", "property": "band gap", "method": {"name": "HSE06, without phonons or spin–orbit coupling, but for the values that name the coupling", "program": "dft"}, "notes": ["The change that spin–orbit coupling makes to the gap is from HSE06 made self-consistent with it.", "Coordinates of k are in the reciprocal axes of the conventional cell."], "structure": {"cell": {"a": 8.372, "c": 23.196}, "sites": [["Sn", "3a", 0, 0, 0], ["Sn", "6c", 0, 0, 0.1482], ["Sn", "6c", 0, 0, 0.3499], ["P", "18f", 0.0015, 0.2896, 0.7487], ["O", "18f", 0.0082, 0.8012, 0.1935], ["O", "18f", 0.0318, 0.1978, 0.0884], ["O", "18f", 0.0825, 0.225, 0.3999], ["O", "18f", 0.0874, 0.2294, 0.7008]], "relaxed_in": "r²SCAN", "starting_structure": "a guess, made by putting other elements into another crystal's structure, and relaxing or resizing it with learned potentials"}, "values": {"band_gap_eV": 5.31, "gap_type": "indirect", "valence_top_at": "zone-boundary point k = (0, 0, 1.5)", "conduction_bottom_at": "Γ", "least_direct_gap_eV": 5.64, "least_direct_gap_at": "zone-boundary point k = (0, 0.5, 1)", "band_gap_with_spin_orbit_eV": 5.31, "least_direct_gap_with_spin_orbit_eV": 5.55}, "ground_state": {"method": "r²SCAN", "program": "dft", "energy_above_hull_meV_per_atom": 0, "band_gap_eV": 4.4, "band_gap_with_spin_orbit_eV": 4.4, "magnetic_order": "none"}, "notes_on_the_results": {"on_the_method": {"known_error": "In our tests on crystals other than halides to which it gave 4 to 6 eV, HSE06 missed 14 measured band gaps by 0.4 eV on average, nearly always too narrow, and 28 edges of absorption by as much, either way."}}, "run_times": {"this_property": ["HSE06 single point with band energies (35 atoms, 16 k-points, bands at 4 k-points): 57 s on 16 vCPUs (AMD EPYC).", "HSE06 single point (35 atoms, 2×2×2 k-mesh): 15 s on 16 vCPUs (AMD EPYC).", "HSE06+SOC single point (35 atoms, 2×2×2 k-mesh): 96 s on 16 vCPUs (AMD EPYC).", "Together these used 45 vCPU-minutes."]}}